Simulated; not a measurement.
{"property": "nucleation of a metal on a surface: a small cluster, flat against heaped", "metal": "Ir", "atoms": 3, "substrate": "monolayer WS₂", "series": ["Ir clusters on monolayer WS₂, by the number of atoms", "Clusters of 3 atoms on monolayer WS₂, by the metal", "Clusters of 3 Ir atoms, by the substrate"], "slab": "It's one free-standing layer. Its cell has 48 atoms.", "method": "Plane-wave PAW DFT, with a dipole correction, a 2×2 k-mesh and 0.03 eV of Gaussian smearing, from which the energies are extrapolated to none. r²SCAN+rVV10 (cutoff 570 eV) chose the structures. PBEsol (420 eV) and rev-vdW-DF2 (420 eV) relaxed those again wherever they give a value, with no wider search. Each of these has its own lattice constant. In the DFT code each final energy had a search for lower electronic states with collinear spins, which doesn't try every magnetic order. There is no spin–orbit, zero-point or thermal term, and no vibrations were calculated. The free atom is in each method's lowest state, which needn't be the real atom's.", "search": "The learned potentials PET-MAD-S v1.6.0 and PET-OMat-S v1.0.0 (with D3) and a third one relaxed 370 random, grown and altered starts, and any that split or came within 4.3 Å of its periodic image was dropped. r²SCAN+rVV10 at 450 eV on a 1×1 k-mesh shifted off Γ began to relax 18 of their low structures, and went on with 6, of which 3 had the full settings. A potential also chose some of the relaxations' steps, but every structure here ends on DFT's own forces (at most 0.06 eV/Å, or 0.08 in the other relaxed methods).", "definitions": "A cluster is heaped if an atom sits on top of others, or stands over 1.2 Å above one and clearly further from the slab, so an upright one counts. Any other is called flat, and can be tilted, puckered or even three-dimensional. Either may be a saddle. One under which a bond of the slab has parted counts apart, as reacted. Reactions, alloying and defects weren't searched for. But for their difference, the energies are of the lower of flat and heaped, and a positive binding is a gain.", "known_errors": "This method missed our own marks against measurements. In r²SCAN+rVV10, dimers' binding on metals had a median error of 47% (0.09 eV; always guessing the measured median gives 34%), too strong in 6 of 14, with the right sign in 10 of 11 changes over 0.1 eV. Lone atoms' binding, nearly all on metals, had a median error of 26% (0.53 eV; always guessing the measured median gives 15%), too strong in 21 of 26, with the right sign in 48 of 62 changes over 0.1 eV. Whether the flat cluster of six is the lower gave the observed wetting in 50 of 59 pairs, and wrongly said 'wets' in 9 and 'does not wet' in 0, while guessing that metals alone are wetted gets 50. No nitride, silica or passivated face was among these. A search of twice the effort from another seed, on 25 random pairs of this sort, ended over 0.1 eV lower for 8 of 129 structures and as much higher for 1 (by at most 1.2 eV, or 11% of that one's binding against free atoms). It found 6 forms that the first hadn't, and missed 3. With a denser mesh (and a metal one layer thicker) or a wider sheet, the binding per atom of 12 clusters of four against free atoms moved by at most 0.09 eV (2%). Heaped less flat moved by at most 0.11 eV (10% of its mean size), but for one case whose new search missed the lowest heap, by 2.0 eV.", "doubts": ["Some of these results are doubtful; see the notes after them."], "energies_eV": {"heaped less flat, for the whole cluster (positive if flat is lower)": {"r²SCAN+rVV10": -0.5, "PBEsol": -0.95, "rev-vdW-DF2": -0.57}, "binding per atom, against lone adatoms": {"r²SCAN+rVV10": 1.17, "PBEsol": 1.08, "rev-vdW-DF2": 1.15}, "binding of the last atom, against a lone adatom": {"r²SCAN+rVV10": 2.53, "PBEsol": 2.59, "rev-vdW-DF2": 2.56}, "energy per atom over the bulk metal": {"r²SCAN+rVV10": 3.61, "PBEsol": 3.55, "rev-vdW-DF2": 3.48}, "binding per atom, against free atoms": {"r²SCAN+rVV10": 3.97, "PBEsol": 4.82, "rev-vdW-DF2": 4.23}}, "agreement_on_the_sign": {"heaped less flat, for the whole cluster (positive if flat is lower)": "all 3 methods agree", "binding per atom, against lone adatoms": "all 3 methods agree"}, "structures_in_r²SCAN+rVV10": {"surface_cell_ang": [[12.68, 0.0], [6.34, 10.98]], "flat": {"shape": "planar", "raised_atoms": 0, "distances_between_neighbours_ang": [2.39, 2.39, 2.51], "each_atom's_nearest_in_the_slab_ang": ["S 2.16", "S 2.16", "S 2.20"], "heights_over_the_clean_slab's_highest_atom_but_H_ang": [2.12, 2.12, 2.14], "largest_move_of_a_slab_atom_but_H_ang": 0.06, "bader_charge_e": 0.19, "atoms'_Hirshfeld_moments_muB": [0.5, 0.5, -0.1], "moment_of_the_cell_muB": 1.0, "highest_filled_and_lowest_empty_level_on_the_mesh_from_the_vacuum_eV": [-5.2, -4.48], "binding_within_the_cluster_lifted_off_and_frozen_eV": 7.84, "binding_of_that_frozen_cluster_to_the_slab_eV": 3.56, "distance_to_its_periodic_image_ang": 10.2, "atoms_from_its_middle_ang": ["Ir -1.21 0.75 -0.01", "Ir 0.04 -1.43 -0.01", "Ir 1.17 0.68 0.01"], "nearest_slab_atoms_ang": ["S -1.59 0.97 -2.12", "S 0.05 -1.86 -2.12", "S 1.65 0.96 -2.12"]}, "heaped": {"shape": "planar", "raised_atoms": 1, "distances_between_neighbours_ang": [2.42, 2.42, 2.7], "each_atom's_nearest_in_the_slab_ang": ["S 2.19, S 2.34, S 2.38", "S 2.19, S 2.34, S 2.38", "S 3.57"], "heights_over_the_clean_slab's_highest_atom_but_H_ang": [1.29, 1.29, 3.3], "largest_move_of_a_slab_atom_but_H_ang": 0.17, "bader_charge_e": 0.2, "atoms'_Hirshfeld_moments_muB": [0.5, 0.5, 1.5], "moment_of_the_cell_muB": 3.0, "highest_filled_and_lowest_empty_level_on_the_mesh_from_the_vacuum_eV": [-4.76, -4.23], "binding_within_the_cluster_lifted_off_and_frozen_eV": 7.56, "binding_of_that_frozen_cluster_to_the_slab_eV": 4.34, "distance_to_its_periodic_image_ang": 10.0, "atoms_from_its_middle_ang": ["Ir 0.67 1.17 -0.67", "Ir -0.68 -1.17 -0.67", "Ir 0.00 0.00 1.34"], "nearest_slab_atoms_ang": ["S 0.85 -0.49 -2.09", "S -2.50 -0.41 -1.92", "S -0.90 2.37 -1.92", "S 2.37 2.33 -1.87", "S -0.83 -3.22 -1.87", "W -0.85 -1.36 -3.54", "W 0.75 1.42 -3.54"]}}, "lone_adatom": {"binding_against_the_free_atom_eV": {"r²SCAN+rVV10": 2.8, "PBEsol": 3.74, "rev-vdW-DF2": 3.09}, "in_r²SCAN+rVV10": {"each_atom's_nearest_in_the_slab_ang": ["S 2.22, S 2.24, S 2.24"], "heights_over_the_clean_slab's_highest_atom_but_H_ang": [1.14], "largest_move_of_a_slab_atom_but_H_ang": 0.17, "bader_charge_e": 0.15, "atoms'_Hirshfeld_moments_muB": [0.6], "moment_of_the_cell_muB": 1.0, "highest_filled_and_lowest_empty_level_on_the_mesh_from_the_vacuum_eV": [-5.17, -4.82]}}, "free_atom's_unpaired_electrons": {"r²SCAN+rVV10": 3.0, "PBEsol": 3.0, "rev-vdW-DF2": 3.0, "HSE06+D3(BJ)": 3.0}, "bulk_metal_cohesive_energy_eV": {"r²SCAN+rVV10": 7.58, "PBEsol": 8.38, "rev-vdW-DF2": 7.71}, "clean_slab_in_r²SCAN+rVV10": {"band_edges_from_the_vacuum_on_a_3x3_mesh_through_Gamma_eV": [-5.95, -3.98]}, "other_runs": "Those of the lone adatom, the clean slab and the other references are in this pair's record of two atoms, and each smaller cluster's in its own.", "notes_on_the_results": {"doubts": ["With 2 Ir a reacted structure lies lower in r²SCAN+rVV10, so the intact ones that the energies use are only metastable."]}, "run_times": ["relaxations with a learned potential, and not DFT, 4 runs (51 atoms): 1 to 12 s each on one shared H100.", "search for a cluster's structures on the learned potential PET-MAD-S v1.6.0 (51 atoms): 115 s on 8 vCPUs (AMD EPYC).", "search for a cluster's structures on the learned potential PET-OMat-S v1.0.0 (51 atoms): 127 s on 8 vCPUs (Intel Xeon).", "r²SCAN+rVV10 points of a first look at a cluster, in the DFT code, 9 runs (51 atoms): 90 to 204 s each on 8 vCPUs (AMD EPYC, Intel Xeon).", "r²SCAN+rVV10 points of a first look at a cluster (first steps chosen on PET-MAD-S v1.6.0, corrected to them), in the DFT code, 4 runs (51 atoms): 102 to 268 s each on 8 vCPUs (AMD EPYC, Intel Xeon).", "r²SCAN+rVV10 points of a first look at a cluster (first steps chosen on PET-OMat-S v1.0.0, corrected to them), in the DFT code, 5 runs (51 atoms): 99 to 225 s each on 8 vCPUs (AMD EPYC).", "r²SCAN+rVV10 points that relax a cluster, in the DFT code, 2 runs (51 atoms): 30 to 89 s each on 8 vCPUs (AMD EPYC).", "r²SCAN+rVV10 points that relax a cluster (first steps chosen on PET-OMat-S v1.0.0, corrected to them), in the DFT code, 3 runs (51 atoms): 33 to 304 s each on 8 vCPUs (AMD EPYC).", "r²SCAN+rVV10 points that relax a cluster (first steps chosen on PET-MAD-S v1.6.0, corrected to them), in the DFT code (51 atoms): 242 s on 8 vCPUs (AMD EPYC).", "r²SCAN+rVV10 points that relax a cluster, with the search for lower states, in the DFT code (51 atoms): 561 s on 16 vCPUs (AMD EPYC).", "r²SCAN+rVV10 points that relax a cluster, with the search for lower states (first steps chosen on PET-OMat-S v1.0.0, corrected to them), in the DFT code (51 atoms): 315 s on 16 vCPUs (Intel Xeon).", "r²SCAN+rVV10 points that relax a cluster, with the search for lower states (first steps chosen on PET-MAD-S v1.6.0, corrected to them), in the DFT code (51 atoms): 595 s on 16 vCPUs (Intel Xeon).", "PBEsol points that relax a cluster, with the search for lower states, in the DFT code (51 atoms): 88 s on 16 vCPUs (AMD EPYC).", "rev-vdW-DF2 points that relax a cluster, with the search for lower states, in the DFT code (51 atoms): 129 s on 16 vCPUs (AMD EPYC).", "r²SCAN+rVV10 single points of a cluster lifted off its slab, with the search for lower states, in the DFT code, 2 runs (3 atoms): 178 to 396 s each on 8 vCPUs (AMD EPYC).", "PBEsol points that relax a cluster, with the search for lower states (first steps chosen on PET-MAD-S v1.6.0, corrected to them), in the DFT code (51 atoms): 85 s on 16 vCPUs (AMD EPYC).", "rev-vdW-DF2 points that relax a cluster, with the search for lower states (first steps chosen on PET-MAD-S v1.6.0, corrected to them), in the DFT code (51 atoms): 290 s on 16 vCPUs (Intel Xeon)."]}